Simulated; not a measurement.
{"formula": "Ca2LaNbO6", "space_group": "Pc", "property": "phonon spectrum", "method": {"name": "harmonic phonons by finite displacements in r²SCAN", "program": "The DFT code for the forces and phonopy 4.13 for the interpolation, with our own scripts for the force constants and sums", "known_error": "In our tests of r²SCAN on insulators without moments, the highest optical frequency at Γ, without any longitudinal shift, was typically 1.3% from the measured one (91 crystals) and the entropy at 298 K 1.2% (62), with nine in ten within about 6 and 4%, but one soft polar mode was 30% too low."}, "notes": ["The force constants are from frozen waves at 8 distinct wavevectors, on a superlattice that is at least 11 Å across.", "The LO–TO splitting is from Born charges and ε∞ found by perturbation theory with r²SCAN.", "The optical frequencies at Γ are without the shift of the longitudinal modes.", "The sums over the modes are given whether or not the crystal survives to each temperature, and leave out anharmonicity and thermal expansion.", "An instability between the calculated wavevectors could be missed, as could a weak one to a uniform strain.", "The Debye temperature is that of a Debye spectrum with the same mean frequency, and can lie far from the usual one, which rests on the sound waves.", "The dispersion's lines are in the reciprocal axes of the conventional cell, and run from Γ up to the wave that doubles the primitive cell. A point with * is interpolated, which is least sure for the lowest branches, and can make a real mode imaginary. At ζ = 0 the longitudinal modes have their shift for that direction.", "Wavevectors q are in the reciprocal axes of the conventional cell.", "The remaining notes are on the crystal's structure and ground state.", "In a wide-gap oxide of Ti, V, Nb, Ta, Mo or W, the gap in r²SCAN is typically 0 to 15% below the measured edge of absorption, by our tests."], "structure": {"cell": {"a": 5.658, "b": 5.903, "c": 9.924, "beta": 124.66}, "sites": [["Ca", "2a", 0, 0.1942, 0], ["Ca", "2a", 0.2284, 0.2478, 0.7461], ["La", "2a", 0.461, 0.3036, 0.4913], ["Nb", "2a", 0.7265, 0.2474, 0.2437], ["O", "2a", 0.0674, 0.0676, 0.2998], ["O", "2a", 0.3893, 0.4273, 0.1934], ["O", "2a", 0.4823, 0.0314, 0.6762], ["O", "2a", 0.617, 0.2978, 0.0165], ["O", "2a", 0.8454, 0.1949, 0.4751], ["O", "2a", 0.9694, 0.4706, 0.8139]], "relaxed_in": "r²SCAN", "starting_structure": "a guess, made by putting other elements into another crystal's structure, and relaxing or resizing it with learned potentials"}, "values": {"has_imaginary_modes": false, "highest_frequency_cm-1": 738, "optical_frequencies_at_gamma_cm-1": [76, 82, 88, 100, 117, 127, 127, 135, 152, 156, 157, 162, 167, 170, 189, 193, 207, 220, 229, 237, 242, 242, 251, 254, 261, 271, 286, 290, 297, 298, 300, 316, 333, 335, 342, 363, 371, 385, 397, 419, 426, 428, 436, 438, 478, 479, 482, 492, 511, 519, 530, 537, 540, 565, 615, 733, 733], "highest_longitudinal_frequency_at_gamma_cm-1": 735, "frequencies_at_zone_boundary_cm-1": {"q = (1/2, 1/2, 1/2)": [53, 53, 69, 69, 101, 101, 106, 106, 127, 127, 143, 143, 158, 158, 169, 169, 177, 177, 200, 200, 209, 209, 224, 224, 237, 237, 262, 262, 284, 284, 294, 294, 306, 306, 337, 337, 361, 361, 382, 382, 391, 391, 404, 404, 442, 442, 465, 465, 491, 491, 515, 515, 539, 539, 570, 570, 623, 623, 734, 734], "q = (1/2, 0, 0)": [57, 72, 77, 80, 84, 87, 103, 105, 116, 124, 131, 141, 148, 163, 171, 173, 180, 192, 204, 209, 221, 221, 235, 244, 250, 250, 260, 269, 282, 294, 295, 300, 304, 309, 310, 313, 338, 356, 365, 371, 386, 391, 404, 414, 439, 447, 471, 478, 492, 501, 510, 513, 515, 546, 548, 550, 651, 668, 737, 738], "q = (0, 0, 1/2)": [61, 61, 69, 69, 85, 85, 113, 113, 130, 130, 140, 140, 149, 149, 173, 173, 194, 194, 208, 208, 221, 221, 228, 228, 246, 246, 266, 266, 276, 276, 297, 297, 306, 306, 333, 333, 351, 351, 363, 363, 410, 410, 420, 420, 437, 437, 467, 467, 487, 487, 512, 512, 530, 530, 543, 543, 650, 650, 734, 734], "q = (1/2, 1/2, 0)": [66, 71, 77, 83, 96, 98, 99, 120, 120, 126, 142, 146, 156, 163, 166, 169, 171, 179, 182, 188, 211, 213, 228, 234, 241, 252, 266, 266, 282, 289, 294, 296, 319, 321, 334, 335, 351, 360, 374, 381, 391, 393, 394, 406, 434, 443, 462, 470, 492, 501, 508, 517, 539, 550, 557, 567, 627, 628, 735, 735], "q = (0, 1/2, 0)": [67, 69, 72, 85, 94, 102, 105, 106, 128, 130, 134, 135, 150, 158, 173, 176, 183, 188, 199, 206, 223, 226, 236, 240, 260, 262, 269, 269, 277, 284, 288, 296, 312, 316, 324, 334, 340, 353, 358, 365, 394, 401, 405, 412, 439, 443, 459, 474, 486, 500, 510, 516, 523, 541, 547, 561, 646, 666, 734, 737], "q = (0, 1/2, 1/2)": [67, 67, 73, 73, 84, 84, 108, 108, 128, 128, 141, 141, 152, 152, 179, 179, 194, 194, 202, 202, 222, 222, 247, 247, 263, 263, 276, 276, 282, 282, 289, 289, 296, 296, 325, 325, 350, 350, 362, 362, 394, 394, 415, 415, 432, 432, 478, 478, 479, 479, 516, 516, 529, 529, 554, 554, 661, 661, 736, 736], "q = (1/2, 0, 1/2)": [73, 73, 79, 79, 86, 86, 96, 96, 125, 125, 144, 144, 153, 153, 177, 177, 183, 183, 196, 196, 227, 227, 230, 230, 250, 250, 264, 264, 282, 282, 295, 295, 306, 306, 324, 324, 349, 349, 371, 371, 390, 390, 406, 406, 444, 444, 467, 467, 498, 498, 517, 517, 537, 537, 543, 543, 657, 657, 737, 737]}, "dispersion_cm-1": {"(ζ, 0, 0)": {"ζ = 0": [0, 0, 0, 76, 83, 90, 100, 118, 127, 128, 135, 153, 157, 162, 166, 170, 182, 189, 193, 207, 220, 233, 237, 242, 250, 254, 261, 271, 273, 286, 294, 297, 298, 304, 316, 335, 335, 361, 370, 385, 397, 418, 426, 426, 436, 438, 460, 479, 482, 489, 493, 511, 519, 537, 537, 565, 615, 691, 733, 733], "ζ = 1/4*": [53, 59, 72, 75, 92, 92, 103, 114, 120, 128, 138, 150, 154, 157, 164, 173, 177, 179, 192, 204, 220, 228, 233, 238, 249, 254, 268, 268, 283, 288, 295, 299, 302, 312, 313, 332, 347, 348, 365, 368, 396, 403, 412, 412, 442, 445, 471, 474, 488, 497, 499, 516, 520, 537, 542, 555, 636, 680, 733, 737], "ζ = 1/2": [57, 72, 77, 80, 84, 87, 103, 105, 116, 124, 131, 141, 148, 163, 171, 173, 180, 192, 204, 209, 221, 221, 235, 244, 250, 250, 260, 269, 282, 294, 295, 300, 304, 309, 310, 313, 338, 356, 365, 371, 386, 391, 404, 414, 439, 447, 471, 478, 492, 501, 510, 513, 515, 546, 548, 550, 651, 668, 737, 738]}, "(0, ζ, 0)": {"ζ = 0": [0, 0, 0, 77, 82, 88, 100, 117, 127, 127, 138, 152, 156, 158, 167, 169, 175, 193, 207, 211, 224, 229, 237, 242, 243, 251, 254, 267, 271, 290, 290, 298, 300, 307, 319, 333, 342, 363, 371, 380, 391, 419, 423, 428, 433, 436, 438, 478, 479, 492, 511, 512, 531, 536, 540, 564, 615, 689, 733, 735], "ζ = 1/4*": [47, 52, 76, 79, 89, 93, 105, 117, 120, 128, 134, 147, 152, 158, 162, 169, 178, 190, 204, 213, 217, 228, 237, 241, 244, 255, 267, 273, 276, 288, 292, 296, 305, 313, 324, 336, 339, 352, 364, 376, 392, 408, 413, 422, 433, 440, 453, 476, 481, 500, 509, 516, 521, 535, 547, 567, 625, 681, 734, 736], "ζ = 1/2": [67, 69, 72, 85, 94, 102, 105, 106, 128, 130, 134, 135, 150, 158, 173, 176, 183, 188, 199, 206, 223, 226, 236, 240, 260, 262, 269, 269, 277, 284, 288, 296, 312, 316, 324, 334, 340, 353, 358, 365, 394, 401, 405, 412, 439, 443, 459, 474, 486, 500, 510, 516, 523, 541, 547, 561, 646, 666, 734, 737]}, "(0, 0, ζ)": {"ζ = 0": [0, 0, 0, 76, 87, 100, 110, 124, 127, 135, 136, 152, 157, 161, 162, 170, 173, 189, 193, 207, 220, 230, 237, 242, 250, 254, 261, 271, 275, 286, 292, 297, 299, 300, 316, 335, 342, 363, 370, 385, 397, 415, 424, 426, 431, 438, 440, 479, 482, 488, 508, 519, 528, 536, 537, 565, 615, 671, 733, 733], "ζ = 1/4*": [35, 38, 62, 73, 84, 94, 109, 120, 122, 133, 133, 147, 153, 164, 167, 180, 182, 183, 200, 209, 220, 221, 235, 243, 246, 249, 264, 269, 270, 289, 289, 299, 302, 304, 322, 340, 340, 358, 367, 376, 403, 414, 421, 424, 432, 438, 453, 475, 484, 488, 509, 518, 528, 535, 538, 555, 629, 666, 734, 734], "ζ = 1/2": [61, 61, 69, 69, 85, 85, 113, 113, 130, 130, 140, 140, 149, 149, 173, 173, 194, 194, 208, 208, 221, 221, 228, 228, 246, 246, 266, 266, 276, 276, 297, 297, 306, 306, 333, 333, 351, 351, 363, 363, 410, 410, 420, 420, 437, 437, 467, 467, 487, 487, 512, 512, 530, 530, 543, 543, 650, 650, 734, 734]}}, "density_of_states": {"bin_width_cm-1": 40, "percent_of_modes": [0, 6, 8, 9, 9, 8, 8, 10, 6, 6, 5, 5, 7, 6, 1, 1, 2, 0, 3]}, "mean_frequency_cm-1": 314, "mean_frequency_by_element_cm-1": {"Ca": 224, "La": 126, "Nb": 247, "O": 386}, "debye_temperature_of_the_mean_frequency_K": 602, "widest_gap_cm-1": 44, "branch_groups": [{"branches": 56, "range_cm-1": [0, 571], "kinetic_energy_percent": {"O": 58, "Ca": 21, "La": 11, "Nb": 10}}, {"branches": 2, "range_cm-1": [615, 693], "kinetic_energy_percent": {"O": 88}}, {"branches": 2, "range_cm-1": [732, 738], "kinetic_energy_percent": {"O": 98}}], "zero_point_energy_meV_per_atom": 58.3, "vibrational_free_energy_meV_per_atom": {"50 K": 58, "100 K": 56, "200 K": 46, "298 K": 27, "600 K": -68, "1000 K": -250}, "vibrational_entropy_J_per_K_mol_atoms": {"50 K": 1.6, "100 K": 5.7, "200 K": 14.5, "298 K": 21.9, "600 K": 37.3, "1000 K": 49.6}, "isochoric_heat_capacity_J_per_K_mol_atoms": {"50 K": 3.4, "100 K": 9.0, "200 K": 16.5, "298 K": 20.1, "600 K": 23.5, "1000 K": 24.4}, "isochoric_specific_heat_at_298_K_J_per_g_K": 0.494, "mean_on_site_force_constant_N_per_m": {"Ca": 139, "La": 190, "Nb": 441, "O": 167}, "rms_displacement_along_one_axis_at_298_K_Å": {"Ca": 0.087, "La": 0.083, "Nb": 0.064, "O": 0.096}, "rms_displacement_along_one_axis_at_0_K_Å": {"Ca": 0.048, "La": 0.036, "Nb": 0.032, "O": 0.06}, "rms_displacement_by_axis_at_298_K_Å": {"Ca": {"a": 0.085, "b": 0.079, "c": 0.093}, "La": {"a": 0.084, "b": 0.079, "c": 0.084}, "Nb": {"a": 0.064, "b": 0.063, "c": 0.065}, "O": {"a": 0.093, "b": 0.092, "c": 0.101}}}, "ground_state": {"method": "r²SCAN", "program": "dft", "energy_above_hull_meV_per_atom": 0, "magnetic_order": "none"}, "notes_on_the_results": {"notes": ["The zone's boundary is listed only where a wave doubles the cell. The softest mode there has 41% of its kinetic energy on La, 26% on O, 23% on Ca and 11% on Nb. O moves furthest."]}, "run_times": {"this_property": ["r²SCAN single point, 61 runs (20 atoms, 32 k-points): 19 to 45 s each on 4 vCPUs (Intel Xeon), summing to 26 min.", "r²SCAN single point, 210 runs (40 atoms, 16 k-points): 8 to 44 s each on 16 vCPUs, summing to 67 min.", "r²SCAN DFPT permittivity and Born charges with their ground state (20 atoms, 36 k-points, further k-points of its own for the field's response): 22 s on 16 vCPUs (AMD EPYC).", "phonopy, phonon spectrum and thermal properties from given force constants (20 atoms): 6 s on 4 vCPUs (AMD EPYC).", "phonopy, phonon density of states from given force constants (20 atoms): 4 s on 4 vCPUs (AMD EPYC).", "phonopy, phonon dispersion from given force constants (20 atoms): 2 s on 4 vCPUs (AMD EPYC).", "Together these used 20 vCPU-hours."]}}